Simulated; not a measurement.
{"reaction": "IrH(CO)4 + AlCl3 → IrCl(CO)4 + AlHCl2", "what": "Exchange of ligands in the gas: H on Ir changes places with Cl on the Al of AlCl3.", "about": "One reaction of two uncharged molecules in the gas. The first is a precursor for atomic layer or chemical vapour deposition, a fragment of one or the product of its earlier exchanges, and the other a co-reactant, etchant, by-product or radical that it may meet. Such reactions run where doses overlap, and are only analogues of those on a surface. The reaction was listed by rule, so the same pair may react faster in another way, and its molecules may never have been made. Each is taken as a monomer, though some, such as BH3 and many of Al's, dimerise. Formulas show which atoms are joined, and no multiple bonds.", "method": {"program": "PySCF 2.15.1, in Gaussian basis sets with density fitting. Elements beyond Kr have scalar-relativistic core potentials, and lighter ones no relativity.", "search": "The learned potential OrbMol-v2 searched each molecule's shapes, conformers and spins. It sought the path from random guesses with the bonds half made, and by drawing the free molecules together, and followed each saddle down on both sides. Isomers of one complex are taken to interconvert freely.", "structures": "The lowest few forms of each molecule and the lowest path's saddles were relaxed in ωB97X-D3(BJ), in def2-TZVP with def2-SVP on C and H. So were that path's intermediates, and the reactants' complex and the deepest one where the potential binds them by over 34 kJ/mol, in one whole spin. That functional also gave the harmonic vibrations (by finite differences), the dipoles, the Mayer bond orders and the Hirshfeld charges, whose free atoms are spherical, spin-restricted Hartree–Fock ones.", "energies": "Single points on those structures in def2-TZVPD, with no counterpoise correction. ωB97M-V is the main method, and each molecule has the spin that is lowest in it. Open shells are unrestricted, and so is a singlet saddle, pair's complex or molecule with a partly filled d shell, where ωB97X-D3(BJ) finds that lower. Those states were tested for stability only in that functional, from which the others start. The d⁰ molecules of Cr, Ru and Os were tested too, unless a doubt says otherwise, but are taken as open shells only where all four functionals prefer that by 8 kJ/mol or more, since exact exchange favours it. Other singlet molecules are restricted and untested. r²SCAN has no exact exchange, and usually puts barriers too low. Spin–orbit coupling is left out, but for the levels of free O, OH and halogen atoms, which are from separate first-order PBE0 runs in our DFT code.", "CCSD(T)": "On restricted Hartree–Fock orbitals with a frozen core, in def2-TZVPP, plus MP2's change on going to def2-QZVPP. It isn't extrapolated to a complete basis. Transition metals' outer s and p shells, and the d shells of Ga to Br and In to I, are correlated in these valence bases with no counterpoise correction, which overbinds their saddles and complexes (by up to 26 kJ/mol, or 39%, in a few tests in MP2).", "thermal_terms": "Ideal gases at 1 bar, of rigid rotors with unscaled harmonic vibrations, each in one conformer. The entropy of modes under about 100 cm⁻¹ is damped by Grimme's formula. All the methods share these terms.", "rates": "Transition-state theory from the free reactants over each saddle, with Eckart's tunnelling. That is in series with their meeting, as hard spheres 5 Å across, and with the products' parting, by detailed balance with such a meeting (or for a single product, with its falling apart at kT/h). They're forward rates, in the limit of high pressure, with any complex in a steady state. An error of 10 kJ/mol changes one eightfold at 300 °C. The shared entropies' error can be tenfold too, and isn't in the spread."}, "known_errors": ["Against measurements on small molecules, ωB97M-V missed three of our five marks. Its reaction enthalpies are off by 7 kJ/mol on average (8%) in 27 cases with no transition metal, which passed, and by 20 (24%) in 14 with one, which missed. Its 16 rates of abstraction are off threefold on average, which passed. Its 12 other rates are off twentyfold, and their changes between like cases by 106%, which missed. The worst are its only two of transition metals: Ti(NMe2)4 with NH3 is ten million times too slow, for no known reason, and Fe(CO)4 with H2, which changes spin, 20,000 times too fast. Its 20 activation energies are off by 7 kJ/mol (42%), which missed. In that order CCSD(T), which lacks that Ti case, is off by 6%, 16%, elevenfold, eightfold and 21%. Four more cases have no calculated rate. Nearly all the rates are of silanes and germanes, and none is of Mo, W, Ru, Rh or Ir, nor of an exchange between centres, a silylation, an addition to an oxo or a transfer of O.", "In 47 random cases with a rate, most of them small, a separate search from other random starts gave one over ten times higher in 1 (2%), by 300,000 times, and over ten times lower in 2.", "DFT refines only the potential's lowest saddle for a stage, unless that fails. "], "molecules": {"IrH(CO)4": {"spin": "singlet", "reacting_bonds": ["Ir–H 1.62 Å, order 0.76"], "charges_e": ["Ir -0.02"], "dipole_D": 0.79, "symmetry_number": 3}, "AlCl3": {"spin": "singlet", "reacting_bonds": ["Al–Cl 2.07 Å, order 1.27"], "charges_e": ["Al +0.54"], "dipole_D": 0.0, "symmetry_number": 6}, "IrCl(CO)4": {"spin": "singlet", "reacting_bonds": ["Ir–Cl 2.38 Å, order 0.70"], "charges_e": ["Ir +0.06"], "dipole_D": 3.77, "symmetry_number": 3}, "AlHCl2": {"spin": "singlet", "reacting_bonds": ["Al–H 1.56 Å, order 0.96"], "charges_e": ["Al +0.54"], "dipole_D": 1.08, "symmetry_number": 2}}, "reaction_enthalpy_at_298_K_kJ_mol": {"ωB97M-V": 148.9, "PW6B95-D3(BJ)": 147.0, "PBE0-D3(BJ)": 152.6, "r²SCAN-D4": 156.5, "CCSD(T)": 151.8, "range": "9.5 kJ/mol, 6% of their mean size", "signs": "agree"}, "of_which_zero_point_kJ_mol": -5.0, "reaction_entropy_at_298_K_J_mol_K": 8.9, "ωB97M-V_reaction_free_energy_at_1_bar_kJ_mol": {"100 °C": 145.8, "200 °C": 145.0, "300 °C": 144.3, "400 °C": 143.5}, "paths": [{"whole_spin": "singlet", "tries": 64, "path": "The lowest found. A lower one may exist.", "stages": [{"no_saddle_in_DFT": "On the potential the free products can fall together into the reactants' complex with no barrier. ωB97X-D3(BJ) single points at 20 places on that approach, from +7 to -181 kJ/mol over those molecules in their lowest spins, rise by 8 kJ/mol, so there may be a barrier of up to about that, but a search from their top found no saddle of this reaction."}], "lowest_complexes_found": [{"what": "the reactants' complex", "enthalpy_over_the_free_reactants_at_298_K_kJ_mol": {"ωB97M-V": -77.6, "PW6B95-D3(BJ)": -68.5, "PBE0-D3(BJ)": -67.3, "r²SCAN-D4": -54.2, "range": "23.4 kJ/mol, 35% of their mean size", "signs": "agree"}, "entropy_at_298_K_J_mol_K": -165.0, "parting": ["Ir–H 1.62 Å, order 0.76", "Al–Cl 2.13 Å, order 1.09"], "forming": ["Ir–Cl 3.79 Å, order 0.00", "Al–H 3.04 Å, order 0.00"], "other_bonds_between_the_two": ["Ir–Al 2.64 Å, order 0.32"], "charge_on_the_first_reactants_atoms_e": 0.5}]}], "rates": {"no_saddle": "The methods enter only by the reaction's free energy, so their agreement says nothing of the rate's error.", "°C": [100, 200, 300, 400], "log10_rate_constant_cm3_per_molecule_and_s": {"ωB97M-V": [-30.0, -25.6, -22.7, -20.6], "PW6B95-D3(BJ)": [-29.7, -25.3, -22.5, -20.5], "PBE0-D3(BJ)": [-30.5, -26.0, -23.0, -20.9], "r²SCAN-D4": [-31.1, -26.4, -23.3, -21.2], "CCSD(T)": [-30.4, -25.9, -22.9, -20.8], "range": [1.4, 1.1, 0.8, 0.7]}, "ωB97M-V_log10_chance_per_collision": [-20.4, -16.0, -13.1, -11.1], "ωB97M-V_limited_at_300_°C_by": "the products' parting, so this is only a ceiling, and the need to line up can make the real rate far lower"}, "doubts": ["Some of these results are doubtful; see the notes after them."], "notes_on_the_results": {"doubts": ["A stage of the singlet path has no saddle in DFT, and its rate takes that stage to be no bottleneck."]}, "run_times": ["search over shapes, conformers and spins, with the learned potential OrbMol-v2, 4 runs (4 to 10 atoms): 13 to 39 s each on 4 vCPUs (AMD EPYC, Intel Xeon).", "ωB97X-D3(BJ) relaxations and vibrations, and single points in four functionals, in PySCF, 2 runs (10 atoms): 663 to 1,867 s each on 8 vCPUs (AMD EPYC, Intel Xeon).", "ωB97X-D3(BJ) relaxations and vibrations, and single points in four functionals, in PySCF, 2 runs (4 atoms): 53 to 68 s each on 4 vCPUs (AMD EPYC).", "search for a reaction's path, with the learned potential OrbMol-v2 (14 atoms): 271 s on 16 vCPUs (AMD EPYC).", "ωB97X-D3(BJ) single points along a path, and a saddle search from its top, in PySCF (14 atoms): 5,242 s on 16 vCPUs (AMD EPYC).", "ωB97X-D3(BJ) relaxation of a complex, its vibrations, and single points in four functionals, in PySCF (14 atoms): 3,770 s on 16 vCPUs (AMD EPYC).", "CCSD(T) in a triple-zeta basis, and MP2 in that and a quadruple-zeta one, in PySCF (10 atoms): 3,558 s on 16 vCPUs (AMD EPYC).", "CCSD(T) in a triple-zeta basis, and MP2 in that and a quadruple-zeta one, in PySCF, 2 runs (4 atoms): 31 to 81 s each on 4 vCPUs (AMD EPYC).", "CCSD(T) in a triple-zeta basis, and MP2 in that and a quadruple-zeta one, in PySCF (10 atoms): 5,476 s on 32 vCPUs (Intel Xeon)."]}